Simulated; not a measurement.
{"property": "energy of slip along a plane", "host": "Re", "host_structure": "hcp", "slip": "slip by 1/3[-1 2 -1 0] on (1 0 -1 0)", "condition": "+3% of normal strain", "series": ["The slip by 1/3[-1 2 -1 0] on (1 0 -1 0) in hcp Re, by normal strain"], "definition": "It's the generalised stacking-fault energy: the excess over the perfect crystal, for each unit of area, as the crystal above a plane slips on that below. Its highest value is the unstable fault energy, and isn't a dislocation's Peierls barrier. On the straight path the atoms and the cell relax only along the normal. Its second half mirrors its first. No atom relaxes along the vector, and the plane keeps its smallest cell, so a lower route may exist. The strain lies along the normal, with the plane's lattice held. Every functional's energy is at r²SCAN's constant normal stress, and counts the work done against that, which is most of the strain's effect, so their agreement on it says little.", "method": "r²SCAN, with plane waves and PAW, in a leaning periodic cell of 18 atoms with no vacuum, and one slip plane in its 22 Å. The learned potential PET-MAD mapped 121 shifts, up to 1.0 Å to either side of the straight path, in the unstrained neutral crystal. It found no route over 4% lower, and r²SCAN's top fell by under 2% when it was shaken and freed sideways. The plane waves faded out smoothly about a cutoff of 420 eV, with Gaussian smearing of 0.2 eV, and energies are taken to zero width. It was relaxed on 17×10×2 k-points, and its energy is on 31×19×4. The DFT code's search for lower electronic states ran on each final structure, and included magnetic ones. PBEsol, RPBE and LDA repeated the highest points as single points on r²SCAN's structures, at 330, 330 and 330 eV. The structures were scaled by 0.997 for PBEsol, 1.009 for RPBE and 0.992 for LDA, which brings the pure host to that functional's own volume. There is no spin–orbit coupling, and no vibration or temperature. Neighbours are listed out to 3.34 Å, or to 1.22 times the nearest one's distance if that is more.", "known_errors": "The energy of slip hasn't been checked against measurements. Cells half as long again moved six curves' tops by 0.3% on average. A search on a wider grid, with about four times the points, found no lower unbroken path for any of 20 curves drawn at random. The effect of strain or of carriers hasn't been checked against measurements.", "geometry_r2SCAN": {"vector_in_the_printed_cells_ang": [-2.759, 0.0, 0.0], "its_length_ang": 2.759, "gap_between_the_atomic_planes_ang": 1.617}, "straight_path": {"highest_energy_mJ_per_m2": {"r2SCAN": 637, "PBEsol": 704, "RPBE": 607, "LDA": 729}, "agreement": "The methods agree on the sign. They span 122, or 18% of their mean size.", "its_share_of_the_vector": 0.3, "steepest_slope_r2SCAN_GPa": 12.97, "curve_r2SCAN": {"share_of_the_vector": [0.1, 0.2, 0.3, 0.4, 0.5], "energy_mJ_per_m2": [186, 521, 637, 609, 592], "restoring_stress_GPa": [11.45, 9.82, 0.74, -1.37, 0.0], "expansion_along_the_normal_ang": [0.03, 0.1, 0.16, 0.2, 0.22], "shortest_distance_across_the_plane_ang": ["Re–Re 2.73", "Re–Re 2.69", "Re–Re 2.68", "Re–Re 2.66", "Re–Re 2.65"]}, "at_the_highest_point_r2SCAN": {"on_the_coarser_mesh_mJ_per_m2": 634, "nearest_inequivalent_atoms": [{"element": "Re", "height_ang": -4.21, "neighbours_ang": "2 Re at 2.742, 6 Re at 2.762, 2 Re at 2.783, 2 Re at 2.811", "bader_charge_e": 0.01}, {"element": "Re", "height_ang": -3.33, "neighbours_ang": "2 Re at 2.714, 6 Re at 2.762, 2 Re at 2.825, 2 Re at 2.859", "bader_charge_e": 0.01}, {"element": "Re", "height_ang": -1.79, "neighbours_ang": "1 Re at 2.676, 2 Re at 2.714, 2 Re at 2.759, 2 Re at 2.783, 4 Re at 2.792", "bader_charge_e": -0.01}, {"element": "Re", "height_ang": -0.83, "neighbours_ang": "1 Re at 2.676, 2 Re at 2.759, 4 Re at 2.792, 2 Re at 2.859, 2 Re at 2.901", "bader_charge_e": -0.01}], "cell_ang": [[2.759, 0.0, 0.0], [0.0, 4.461, 0.0], [0.552, 0.0, 22.31]], "atoms_ang": ["Re 2.759 3.346 0.724", "Re 1.379 1.115 1.573", "Re 1.379 3.346 3.186", "Re 2.759 1.115 4.042", "Re 2.759 3.346 5.636", "Re 1.379 1.115 6.507", "Re 1.379 3.346 8.053", "Re 2.759 1.115 9.011", "Re 1.931 3.346 10.671", "Re 0.552 1.115 11.630", "Re 0.552 3.346 13.176", "Re 1.931 1.115 14.047", "Re 1.931 3.346 15.641", "Re 0.552 1.115 16.496", "Re 0.552 3.346 18.110", "Re 1.931 1.115 18.959", "Re 1.931 3.346 20.572", "Re 0.552 1.115 21.421"]}}, "perfect_crystal_r2SCAN": {"space_group": "P6_3/mmc (194)", "unstrained_cell_to_which_the_indices_refer": {"a_ang": 2.759, "b_ang": 2.759, "c_ang": 4.461, "alpha": 90.0, "beta": 90.0, "gamma": 120.0}, "bulk_modulus_at_fixed_shape_and_sites_GPa": 387, "stress_xx_yy_zz_GPa_tension_positive": [7.8, 6.8, 16.7], "atoms": [{"element": "Re", "neighbours_ang": "8 Re at 2.756, 4 Re at 2.821", "bader_charge_e": 0.0}]}, "run_times": ["r²SCAN relaxation of the perfect crystal, in the DFT code (2 atoms): 23 s on 8 vCPUs (AMD EPYC).", "a search of paths of slip on the learned potential PET-MAD (10 atoms): 23 s on 16 vCPUs (AMD EPYC).", "r²SCAN single points of the perfect crystal, in the DFT code (18 atoms): 811 s on 8 vCPUs (Intel Xeon).", "r²SCAN relaxations and single points along a slip, in the DFT code (18 atoms): 2,323 s on 16 vCPUs (Intel Xeon 6975P-C).", "r²SCAN relaxations and single points along a slip, in the DFT code, in which at least one calculation stopped for want of memory (18 atoms): 1,203 s on 16 vCPUs (Intel Xeon 6975P-C).", "PBEsol search for the perfect crystal's volume, in the DFT code (2 atoms): 11 s on 8 vCPUs (AMD EPYC).", "PBEsol single points on r²SCAN's structures, in the DFT code (18 atoms): 176 s on 16 vCPUs (AMD EPYC).", "RPBE search for the perfect crystal's volume, in the DFT code (2 atoms): 14 s on 8 vCPUs (AMD EPYC).", "RPBE single points on r²SCAN's structures, in the DFT code (18 atoms): 304 s on 16 vCPUs (AMD EPYC).", "LDA search for the perfect crystal's volume, in the DFT code (2 atoms): 24 s on 8 vCPUs (Intel Xeon).", "LDA single points on r²SCAN's structures, in the DFT code (18 atoms): 253 s on 16 vCPUs (AMD EPYC)."]}